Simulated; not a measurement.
{"property": "local vibrational modes of a defect", "host": "wurtzite BeO", "formula": "BeO", "defect": "an interstitial H paired with an interstitial H", "symbol": "H_i–H_i", "charge": "0", "space_group_of_the_host": "P6_3mc", "series": ["Local modes of an interstitial H paired with another defect, in wurtzite BeO", "Local modes of H_i–H_i in wurtzite BeO, by charge", "Local modes of H_i–H_i(0) across hosts"], "method": "Every value is calculated by DFT, and not measured, in the plane-wave PAW program VASP 6.6.1, and is in the meta-GGA r²SCAN unless it's under another method's name. The cell has 104 sites, on the lattice of r²SCAN in our DFT code, with one mean-value k-point, a cutoff of 500 eV and the PAW files Be, H_GW and O_GW_new. Each run began with a rough one in PBEsol. The form and spin that it starts from were the lowest at this charge in HSE06, in a search of many sites, shapes and spins in our DFT code, on an earlier build, in which this charge is stable for some Fermi levels. That leaves out states whose carrier spreads into the host's bands. Such a search misses a lower form in about 4% of cases. r²SCAN relaxed that start, and moved each light atom (H#2 and H#1) by ±0.02 Å along three axes. The other force constants began as the perfect supercell's in r²SCAN, with guessed springs for new bonds. Those that a local mode needs were then calculated, by further moves along it, until at least 95% of it lay along calculated moves. That analysis is by our own code. To compare methods, the screened hybrid HSE06 and the GGAs PBEsol and RPBE were each set to relax the defect in that cell, and to move it there along the highest of those modes, up to three (only the highest of a degenerate set), allowing for a small change in their shape. All keep that one lattice. Each method's own would change its values. A stretch's anharmonic levels solve Schrödinger's equation on r²SCAN's curve along that mode alone. That leaves out its coupling to bends, rotation and the neighbours' own motion, which matters most for H between two atoms or in a strong hydrogen bond. There is no dispersion term, spin–orbit coupling, temperature or zero-point expansion of the lattice.", "lab_check": "For modes of H, r²SCAN passed a check against 43 measured lines, mostly stretches, in Si, Ge, III–V and II–VI compounds and oxides. Taking the anharmonic fundamental where one is given, it was 3.3% off on average and 12% at worst, and its changes between defects in one host were 15% off, with the right sign in all 61 that were over 3%. Ten of those stretches have only a harmonic value, which was 5% too high on average. With the same anharmonic shifts, HSE06 was about 4% off (mostly too high), PBEsol 6% (mostly too low) and RPBE 3%. Over both H and heavier atoms, 45 isotope shifts were 4.6% off. Most of the measured lines were read in abstracts, reviews and tables, and no mode in a gap of the host's bands was among them.", "known_error": "In 95 defects in oxides, nitrides and other crystals with wide gaps, a cell of about twice this size changed local modes by 0.5% on average and 2.6% at most, but for one that relaxed otherwise. A 2×2×2 k-mesh changed those of about 120 defects by 0.2% on average and 3% at most. Harder PAW files at 950 eV changed 115 defects' modes by 0.5% on average and 7% at most. Moving every atom changed three defects' by at most 0.2%. A mode near a band's edge can count as local in one cell and not in another, and one can be missed if it's weakly localised, above all in a gap, or if it lies mostly on a displaced neighbour. Under 1,000 cm⁻¹ HSE06's values, which come from its forces, are now and then rough. ", "definitions": "A local mode here lies outside the perfect crystal's phonon bands (over 1% above their top, or in a gap and 2.5% clear of them), and has at least 30% of its kinetic energy on the light atoms and their neighbours. The defect's other atoms may have modes of their own, which are given apart, and only where they were calculated and lie over 2% above the bands. The point group is that of the atoms within about 3 Å of the defect, to 0.05 Å. Modes that it makes degenerate are given as one, at their mean, since the cell's shape and its k-points can split them, and can lower the point group too. Wavenumbers are harmonic unless they're called anharmonic, and are for each element's commonest isotope. Whether a mode shows in infrared absorption or Raman scattering isn't calculated. A light atom's force constants and own wavenumbers are with every other atom held, along its three principal axes, and aren't lines of a spectrum. Its quartiles are those of the wavenumbers among which its kinetic energy along that axis is shared once all atoms move. Inside the host's bands these are rough, since they rest mostly on the perfect crystal's force constants, and are no sharp lines. A small v is a vacancy.", "structure_in_r²SCAN": {"shape": "One H lies between the sites, with 1 H at 0.70 Å, 3 Be at 1.61 Å and 3 O at 1.81 Å. One H lies between the sites, with 1 H at 0.70 Å, 3 O at 1.79 Å and 6 Be at 1.83 to 2.06 Å. Those two atoms are 0.70 Å apart.", "point_group": "C3v", "atoms_Å": {"H#1": "0.000 0.000 0.000", "H#2": "0.001 0.000 0.703", "Be#3": "1.378 -0.797 -0.203", "Be#4": "0.002 1.593 -0.203", "Be#5": "-1.380 -0.795 -0.204"}, "largest_force_left_eV/Å": 0.007}, "electrons_in_r²SCAN": {"net_spin_μB": 0, "least_gap_within_one_spin_at_the_k_point_eV": 8.51, "energies_of_other_net_spins_above_it_unrelaxed_eV": {"2 μB": 8.81}}, "top_of_the_host's_phonon_bands_in_r²SCAN": "1090 cm⁻¹, from the force constants of a perfect cell of 224 sites. Those lack the long-range field of the longest longitudinal optical waves, which may lie higher, or in a gap. Without that field a gap among the optical bands can also close, and a mode in it then isn't listed.", "local_modes": [{"r²SCAN_wavenumber_cm⁻¹": 4849, "degeneracy": 1, "lies": "345% above the host's phonon bands", "motion": "It mainly stretches H#1–H#2.", "shares_of_its_kinetic_energy": {"H#2": 0.51, "H#1": 0.48}, "moves_for_a_longest_of_1": {"H#1": "0.00 0.00 -0.97", "H#2": "0.00 0.00 1.00"}, "changes_of_bonds_with_those_moves": {"H#1–H#2": 1.97, "H#1–Be#3": -0.12, "H#1–Be#5": -0.12, "H#1–Be#4": -0.12}, "direction_of_H#2's_move": "0° from the c axis", "isotopes_in_r²SCAN": [{"change": "D in place of H at H#2 and H#1", "wavenumber_cm⁻¹": 3431, "shift_cm⁻¹": -1418.1, "ratio_of_H's_to_D's": 1.413}], "anharmonic_in_r²SCAN": {"fundamental_cm⁻¹": 4629, "change_from_the_harmonic_%": -4.5, "first_overtone_cm⁻¹": 9048, "fundamental_with_D_cm⁻¹": 3320, "ratio_of_H's_to_D's": 1.394, "change_in_H#1–H#2_in_Å_and_energy_in_eV": ["-0.299 4.672", "-0.149 0.714", "0.000 0.000", "0.149 0.357", "0.299 1.102", "0.448 1.963", "0.598 2.823"]}, "by_method_cm⁻¹": {"r²SCAN": 4849, "HSE06": 4843, "PBEsol": 4522, "RPBE": 4694}, "methods'_range_as_%_of_their_mean": 6.9}, {"r²SCAN_wavenumber_cm⁻¹": 1495, "degeneracy": 2, "split_in_this_cell_into_cm⁻¹": [1496, 1494], "lies": "37% above the host's phonon bands", "motion": "The H₂ molecule mainly rattles as a whole.", "shares_of_its_kinetic_energy": {"H#1": 0.79, "H#2": 0.13}, "isotopes_in_r²SCAN": [{"change": "D in place of H at H#2 and H#1", "wavenumber_cm⁻¹": 1106, "shift_cm⁻¹": -388.5, "ratio_of_H's_to_D's": 1.351}], "by_method_cm⁻¹": {"r²SCAN": 1496, "HSE06": 1514, "PBEsol": 1502, "RPBE": 1502}, "methods'_range_as_%_of_their_mean": 1.2}, {"r²SCAN_wavenumber_cm⁻¹": 1199, "degeneracy": 1, "lies": "10% above the host's phonon bands", "motion": "The H₂ molecule mainly rattles as a whole.", "shares_of_its_kinetic_energy": {"H#1": 0.43, "H#2": 0.41}, "moves_for_a_longest_of_1": {"H#1": "0.00 0.00 1.00", "H#2": "0.00 -0.01 0.97", "Be#3": "0.04 -0.02 0.03", "Be#4": "0.00 0.04 0.03", "Be#5": "-0.04 -0.02 0.03"}, "changes_of_bonds_with_those_moves": {"H#1–Be#3": 0.17, "H#1–Be#5": 0.17, "H#1–Be#4": 0.16}, "direction_of_H#1's_move": "0° from the c axis", "isotopes_in_r²SCAN": [{"change": "D in place of H at H#2 and H#1", "no_value": "It then mixes with other modes, or no longer counts as local."}], "by_method_cm⁻¹": {"r²SCAN": 1199, "HSE06": 1196, "PBEsol": 1165, "RPBE": 1179}, "methods'_range_as_%_of_their_mean": 2.9}], "light_atoms_in_r²SCAN": [{"atom": "H#2", "neighbours_Å": {"H#1": 0.703}, "principal_axes": [{"axis": "0.00 0.00 1.00", "force_constant_eV/Å²": 47.1, "own_wavenumber_cm⁻¹": 3565}, {"axis": "0.94 -0.35 0.00", "force_constant_eV/Å²": 3.69, "own_wavenumber_cm⁻¹": 998}, {"axis": "0.35 0.94 0.00", "force_constant_eV/Å²": 3.67, "own_wavenumber_cm⁻¹": 995}], "harmonic_zero_point_energy_saved_by_D_meV": 88}, {"atom": "H#1", "neighbours_Å": {"H#2": 0.703, "Be#3": 1.605, "Be#5": 1.605, "Be#4": 1.606}, "principal_axes": [{"axis": "0.00 0.00 1.00", "force_constant_eV/Å²": 44.7, "own_wavenumber_cm⁻¹": 3474}, {"axis": "1.00 0.06 0.00", "force_constant_eV/Å²": 7.1, "own_wavenumber_cm⁻¹": 1385}, {"axis": "-0.06 1.00 0.00", "force_constant_eV/Å²": 7.08, "own_wavenumber_cm⁻¹": 1382}], "harmonic_zero_point_energy_saved_by_D_meV": 100}], "bonds_by_method_Å": {"H#1–H#2": {"r²SCAN": 0.703, "HSE06": 0.708, "PBEsol": 0.73, "RPBE": 0.713}}, "host_crystal": {"primitive_cell_Å": ["2.6907 0.0000 0.0000", "-1.3454 2.3303 0.0000", "0.0000 0.0000 4.3706"], "supercell_matrices": {"104 sites": [[-1, -4, 0], [-3, 1, 0], [-1, -2, -2]]}}, "run_times": ["r²SCAN relaxation, force constants and local modes, in VASP, in the small cell (106 atoms): 2,079 s on 16 vCPUs (AMD EPYC).", "HSE06 relaxation and displacements, in VASP, in the small cell (106 atoms): 1,826 s on 16 vCPUs (AMD EPYC).", "PBEsol relaxation and displacements, in VASP, in the small cell (106 atoms): 253 s on 16 vCPUs (AMD EPYC).", "RPBE relaxation and displacements, in VASP, in the small cell (106 atoms): 273 s on 16 vCPUs (AMD EPYC).", "r²SCAN single point at another spin, in VASP, in the small cell (106 atoms): 173 s on 16 vCPUs (AMD EPYC)."]}